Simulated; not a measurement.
{"material": "F-43m BP(111)B on P6₃/mmc LiO(0001)", "family": "junctions of semiconductors and insulators", "design": {"substrate": "LiO", "film": "BP", "fit": 1}, "method": "One abrupt interface between two stoichiometric slabs in vacuum, at 0 K, with the film strained to the substrate. Indices are on the axes of each space group's standard setting. Each crystal was relaxed beforehand in r²SCAN+rVV10 in VASP. The learned potential PET-MAD ranked its faces and endings, and with D3 chose the arrangement, and but for magnetic metals and some other magnets set the film's thinning and inner displacements and each slab's far face, which DFT holds as they are. r²SCAN+rVV10 in our DFT code (PAW, 480 eV, dipole correction) relaxed up to 6 Å on each side of the interface, and the same atoms of each slab alone, for up to three pairs of endings. The values are those of the pair with the highest work of separation less the cost of its two cuts, which is the potential's less what the bare slabs gain in DFT. Band edges are those of the unstrained bulk crystals in HSE06, plus any spin–orbit shift from r²SCAN in VASP, lined up by the atoms' potentials in each slab's middle, and followed to the interface along any field there.", "check_against_measurements": {"summary": "The valence offsets were compared with published measurements on 103 pairs, whatever face was measured, and the conduction offsets on 40, many of them derived from measured gaps. They were 0.91 and 0.93 eV off (root mean square). Half of the valence offsets were within 0.38 eV, but 19 missed by over 1 eV, and the worst by 3.9 eV. Sorted afterwards, those with a face that is said to be made neutral by a partly filled plane, or with a warning of a field, did no better than predicting no change, and those with a gap of over 6 eV were about 1.2 eV off. The work and the dipole are unchecked. About a fifth of the library was added after this comparison: most of its magnets, ordered alloys and semimetals, every crystal of over 24 atoms, and those with Pr, Nd or a noble gas.", "properties": {"valence offset": {"bar": "missed, with a mean error in a change of 0.92 eV, against a bar of 0.35 and 1.76 for predicting no change", "least_change_taken_as_resolved": "0.95 eV"}, "conduction offset": {"bar": "missed, with a mean error in a change of 0.70 eV, against a bar of 0.35 and 1.42 for predicting no change", "least_change_taken_as_resolved": "0.95 eV"}}}, "known_limit": "Our DFT code often warns that a k-mesh, which is shifted off Γ, lacks the crystal's symmetry. For 107 bulk crystals with that warning, the HSE06 gaps were within 0.1 eV of VASP's. Its effect on the slabs is untested.", "warnings": ["Nothing tests how far the two crystals would react in time, or whether this interface could be grown. Other faces, endings or oxygen contents can give very different values."], "caution": "Some of these results are doubtful; see the notes after them.", "substrate": {"formula": "LiO", "space_group": "P6_3/mmc", "lattice_lengths_A": [3.1, 3.1, 7.562], "face": "(0001)", "cells_in_the_ending": 2, "outer_planes_before_relaxing": "Li, O₂ at 1.1 Å, Li₂ at 1.9 Å, O₂ at 2.7 Å", "on_the_relaxed_bare_face": "each element's outermost atom lies at a depth of 0.0 Å for Li and 0.6 Å for O", "hse06_gap_eV": 4.36, "r2scan_rvv10_gap_without_spin_orbit_coupling_eV": 2.72, "spin_orbit_coupling_included": false, "bare_ionisation_energy_eV": 4.11, "bare_electron_affinity_eV": -0.25}, "film": {"formula": "BP", "space_group": "F-43m", "lattice_lengths_A": [4.527, 4.527, 4.527], "face": "(111)B", "cells_in_the_ending": 4, "outer_planes_before_relaxing": "B, P₄ at 2.0 Å, B₄ at 2.6 Å", "on_the_relaxed_bare_face": "each element's outermost atom lies at a depth of 0.0 Å for B and 0.5 Å for P", "note": "The lattice lengths are the unstrained crystal's, and the bare levels the strained film's.", "hse06_gap_eV": 1.95, "r2scan_rvv10_gap_without_spin_orbit_coupling_eV": 1.38, "spin_orbit_coupling_included": false, "bare_ionisation_energy_eV": 5.43, "bare_electron_affinity_eV": 3.48}, "fit": "4 cells of BP(111)B on 4 of LiO(0001), with [1-10] along [11-20], in 33.3 Å² and 152 atoms; the film is strained by −3.1% and −3.1% in the plane and +0.8% along its normal", "values": {"valence_offset_eV": 0.44, "conduction_offset_eV": -1.97, "work_of_separation_J_per_m2": 2.82, "shortest_distance_across_A": 1.3, "interface_dipole_eV": 1.75, "alignment": "straddling (type I), with the lower conduction edge in BP and the higher valence edge in BP"}, "standard_errors": {}, "definitions": {"valence_offset_eV": "The film's valence edge less the substrate's.", "conduction_offset_eV": "The film's conduction edge less the substrate's.", "work_of_separation_J_per_m2": "The energy to part the interface into two relaxed slabs, with the film still strained.", "shortest_distance_across_A": "The shortest distance between an atom of the substrate and one of the film.", "interface_dipole_eV": "How far joining raises the film's levels against the substrate's, from where a common vacuum level puts them."}, "search": ["the learned potential PET-MAD, with D3's dispersion, relaxed 32 placings of 2 pairs of endings, and has a work of separation of 3.11 J/m² for this one", "LiO(0001) is made neutral by a partly filled outer plane, and ends, before relaxing and in 2 cells of its face, in Li, O₂ at 1.1 Å, Li₂ at 1.9 Å, O₂ at 2.7 Å", "BP(111)B is made neutral by a partly filled outer plane, and ends, before relaxing and in 4 cells of its face, in B, P₄ at 2.0 Å, B₄ at 2.6 Å"], "other_endings": [], "bonding": "shortest distance across 1.30 Å (B–O, the film's atom first); contacts within 1.17 times their covalent radii and 0.7 Å of both atoms' shortest: B–O 6.0 per nm² at 1.30–1.40 Å, P–Li 6.0 per nm² at 2.48–2.71 Å", "structure": {"cell_A": [[-6.201, 0.0, 0.0], [3.1, -5.37, 0.0], [0.0, 0.0, 56.0]], "symbols": "Li O O Li Li O O Li Li O O Li Li O O Li Li O O Li Li O O Li Li O O Li Li O O Li Li O O Li Li O O Li Li O O Li Li O O Li Li O O Li Li O O Li Li O O Li Li O O Li Li O O Li Li O O Li Li O O Li Li O O Li B B B P P P P B B B B P P P P B B B B P P P P B B B B P P P P B B B B P P P P B B B B P P P P B B B B P P P P B B B B P P P P B B B B P P P P B", "substrate_atoms": 80, "positions_from_the_learned_potential_A": [[1.52, -2.71, 6.91], [-1.48, -0.86, 7.64], [-3.14, -3.61, 7.49], [-0.08, -1.84, 8.39], [-1.46, -4.42, 8.17], [-1.53, -0.89, 9.17], [-3.13, -3.59, 9.01], [-4.64, -2.68, 10.19], [-1.56, -2.69, 10.2], [-0.0, -1.79, 11.31], [-1.55, -4.48, 11.31], [-1.55, -0.9, 12.08], [-3.1, -3.58, 12.08], [-0.0, -1.79, 12.85], [-1.55, -4.48, 12.85], [1.55, -2.69, 13.97], [-1.55, -2.69, 13.97], [-1.55, -0.9, 15.09], [-3.1, -3.58, 15.09], [-0.0, -1.79, 15.86], [-1.55, -4.48, 15.86], [-1.55, -0.9, 16.63], [-3.1, -3.58, 16.63], [1.55, -2.69, 17.75], [-1.55, -2.69, 17.75], [-0.0, -1.79, 18.87], [-1.55, -4.48, 18.87], [-1.55, -0.9, 19.64], [-3.1, -3.58, 19.64], [-0.0, -1.8, 20.4], [-1.55, -4.49, 20.39], [-4.49, -2.89, 21.49], [-1.66, -2.79, 21.57], [-1.59, -0.88, 22.66], [-3.09, -3.6, 22.52], [-0.03, -1.71, 23.47], [-1.78, -4.32, 23.55], [-1.53, -0.7, 24.17], [-3.27, -2.92, 25.17], [-1.41, -2.37, 25.28], [-0.03, -0.02, 6.91], [0.07, -3.54, 7.64], [-4.69, -0.92, 7.49], [1.47, -4.53, 8.39], [-3.01, -1.73, 8.17], [0.02, -3.57, 9.17], [-4.68, -0.91, 9.01], [-3.09, -5.37, 10.19], [-3.11, -0.01, 10.2], [1.55, -4.48, 11.31], [-3.1, -1.79, 11.31], [-0.0, -3.58, 12.08], [-4.65, -0.9, 12.08], [1.55, -4.48, 12.85], [-3.1, -1.79, 12.85], [0.0, 0.0, 13.97], [-3.1, 0.0, 13.97], [-0.0, -3.58, 15.09], [-4.65, -0.9, 15.09], [1.55, -4.48, 15.86], [-3.1, -1.79, 15.86], [-0.0, -3.58, 16.63], [-4.65, -0.9, 16.63], [0.0, 0.0, 17.75], [-3.1, 0.0, 17.75], [1.55, -4.48, 18.87], [-3.1, -1.79, 18.87], [-0.0, -3.58, 19.64], [-4.65, -0.9, 19.64], [1.53, -4.48, 20.37], [-3.1, -1.79, 20.39], [2.94, -5.15, 21.52], [0.15, -5.25, 21.6], [-0.03, -3.54, 22.73], [-4.52, -0.87, 23.76], [1.81, -4.12, 23.73], [-2.99, -2.01, 23.45], [-0.16, -3.49, 24.23], [-4.68, -0.96, 25.25], [0.09, -5.17, 25.07], [0.49, -4.7, 49.08], [-2.69, -4.7, 49.09], [-4.2, -2.08, 49.09], [-2.54, -2.87, 48.88], [0.35, -2.87, 48.88], [-1.1, -0.36, 48.88], [-4.2, -0.24, 48.82], [0.45, -2.93, 46.85], [-2.63, -2.93, 46.86], [-4.19, -0.25, 46.79], [-1.09, -0.26, 46.85], [-2.63, -1.15, 46.16], [0.46, -1.15, 46.16], [2.01, -3.83, 46.2], [-1.09, -3.82, 46.17], [0.46, -1.15, 44.22], [-2.64, -1.15, 44.22], [-1.09, -3.83, 44.22], [2.01, -3.83, 44.22], [0.46, -4.73, 43.54], [-2.64, -4.73, 43.54], [-4.19, -2.04, 43.54], [-1.09, -2.04, 43.54], [-2.64, -4.73, 41.58], [0.46, -4.73, 41.58], [-1.09, -2.04, 41.58], [-4.19, -2.04, 41.58], [0.46, -2.94, 40.9], [-2.64, -2.94, 40.9], [-4.19, -0.25, 40.9], [-1.09, -0.25, 40.9], [-2.64, -2.94, 38.95], [0.46, -2.94, 38.95], [-1.09, -0.25, 38.95], [-4.19, -0.25, 38.95], [0.46, -1.15, 38.27], [-2.64, -1.15, 38.27], [-1.09, -3.83, 38.27], [2.01, -3.83, 38.27], [-2.64, -1.15, 36.31], [0.46, -1.15, 36.31], [2.01, -3.83, 36.31], [-1.09, -3.83, 36.31], [-2.64, -4.73, 35.63], [0.46, -4.73, 35.63], [-1.09, -2.04, 35.63], [-4.19, -2.04, 35.63], [0.46, -4.73, 33.68], [-2.64, -4.73, 33.68], [-4.19, -2.04, 33.68], [-1.09, -2.04, 33.68], [-2.64, -2.94, 33.0], [0.46, -2.94, 33.0], [-1.09, -0.25, 33.0], [-4.19, -0.25, 33.0], [0.46, -2.94, 31.05], [-2.64, -2.94, 31.05], [-4.18, -0.25, 31.05], [-1.09, -0.25, 31.04], [-2.64, -1.14, 30.36], [0.47, -1.15, 30.37], [2.01, -3.83, 30.36], [-1.08, -3.83, 30.36], [0.45, -1.14, 28.4], [-2.62, -1.13, 28.41], [-1.06, -3.82, 28.4], [2.0, -3.84, 28.39], [0.46, -4.72, 27.67], [-2.63, -4.71, 27.83], [-4.19, -2.03, 27.77], [-1.08, -2.04, 27.72], [-4.03, -2.08, 25.81]], "relaxed_positions_A": [[1.52, -2.71, 6.91], [-1.48, -0.86, 7.64], [-3.14, -3.61, 7.49], [-0.08, -1.84, 8.39], [-1.46, -4.42, 8.17], [-1.53, -0.89, 9.17], [-3.13, -3.59, 9.01], [-4.64, -2.68, 10.19], [-1.56, -2.69, 10.2], [0.0, -1.79, 11.31], [-1.55, -4.48, 11.31], [-1.55, -0.9, 12.08], [-3.1, -3.58, 12.08], [0.0, -1.79, 12.85], [-1.55, -4.48, 12.85], [1.55, -2.69, 13.97], [-1.55, -2.69, 13.97], [-1.55, -0.9, 15.09], [-3.1, -3.58, 15.09], [0.0, -1.79, 15.86], [-1.55, -4.48, 15.86], [-1.55, -0.9, 16.63], [-3.1, -3.58, 16.63], [1.55, -2.69, 17.75], [-1.55, -2.69, 17.75], [0.0, -1.79, 18.87], [-1.55, -4.48, 18.87], [-1.55, -0.9, 19.64], [-3.1, -3.58, 19.64], [-0.0, -1.79, 20.41], [-1.55, -4.48, 20.4], [-4.49, -2.89, 21.51], [-1.64, -2.76, 21.54], [-1.55, -0.89, 22.68], [-3.07, -3.6, 22.56], [0.02, -1.71, 23.47], [-1.68, -4.33, 23.48], [-1.5, -0.75, 24.19], [-3.21, -2.96, 25.3], [-1.34, -2.4, 25.28], [-0.03, -0.02, 6.91], [0.07, -3.54, 7.64], [-4.69, -0.92, 7.49], [1.47, -4.53, 8.39], [-3.01, -1.73, 8.17], [0.02, -3.57, 9.17], [-4.68, -0.91, 9.01], [-3.09, -5.37, 10.19], [-3.11, -0.01, 10.2], [1.55, -4.48, 11.31], [-3.1, -1.79, 11.31], [0.0, -3.58, 12.08], [-4.65, -0.9, 12.08], [1.55, -4.48, 12.85], [-3.1, -1.79, 12.85], [0.0, 0.0, 13.97], [-3.1, 0.0, 13.97], [0.0, -3.58, 15.09], [-4.65, -0.9, 15.09], [1.55, -4.48, 15.86], [-3.1, -1.79, 15.86], [0.0, -3.58, 16.63], [-4.65, -0.9, 16.63], [0.0, 0.0, 17.75], [-3.1, 0.0, 17.75], [1.55, -4.48, 18.87], [-3.1, -1.79, 18.87], [0.0, -3.58, 19.64], [-4.65, -0.9, 19.64], [1.53, -4.48, 20.38], [-3.1, -1.78, 20.4], [2.96, -5.16, 21.51], [0.18, -5.27, 21.57], [0.0, -3.56, 22.74], [-4.47, -0.87, 23.8], [1.84, -4.18, 23.74], [-2.95, -2.01, 23.47], [-0.09, -3.5, 24.25], [-4.68, -1.01, 25.29], [0.08, -5.23, 24.99], [0.43, -4.69, 49.12], [-2.75, -4.69, 49.12], [-4.26, -2.07, 49.12], [-2.61, -2.86, 48.92], [0.29, -2.86, 48.91], [-1.16, -0.36, 48.91], [-4.26, -0.24, 48.86], [0.39, -2.92, 46.89], [-2.69, -2.92, 46.89], [-4.25, -0.24, 46.82], [-1.15, -0.25, 46.88], [-2.7, -1.14, 46.2], [0.39, -1.14, 46.2], [1.95, -3.82, 46.23], [-1.15, -3.82, 46.2], [0.4, -1.14, 44.25], [-2.7, -1.14, 44.25], [-1.15, -3.82, 44.25], [1.95, -3.82, 44.25], [0.4, -4.72, 43.57], [-2.7, -4.72, 43.57], [-4.25, -2.03, 43.57], [-1.15, -2.03, 43.57], [-2.7, -4.72, 41.62], [0.4, -4.72, 41.62], [-1.15, -2.03, 41.62], [-4.25, -2.03, 41.62], [0.4, -2.93, 40.94], [-2.7, -2.93, 40.94], [-4.25, -0.24, 40.94], [-1.15, -0.24, 40.94], [-2.7, -2.93, 38.98], [0.4, -2.93, 38.98], [-1.15, -0.24, 38.98], [-4.25, -0.24, 38.98], [0.4, -1.14, 38.3], [-2.7, -1.14, 38.3], [-1.15, -3.82, 38.3], [1.95, -3.82, 38.3], [-2.7, -1.14, 36.35], [0.4, -1.14, 36.35], [1.95, -3.82, 36.35], [-1.15, -3.82, 36.35], [-2.7, -4.72, 35.67], [0.4, -4.72, 35.67], [-1.15, -2.03, 35.67], [-4.25, -2.03, 35.67], [0.4, -4.72, 33.71], [-2.7, -4.72, 33.71], [-4.25, -2.03, 33.71], [-1.15, -2.03, 33.71], [-2.7, -2.93, 33.03], [0.4, -2.93, 33.03], [-1.15, -0.24, 33.03], [-4.25, -0.24, 33.03], [0.4, -2.93, 31.07], [-2.7, -2.92, 31.07], [-4.24, -0.24, 31.08], [-1.15, -0.24, 31.08], [-2.7, -1.14, 30.39], [0.4, -1.13, 30.42], [1.95, -3.83, 30.41], [-1.16, -3.83, 30.4], [0.41, -1.15, 28.43], [-2.67, -1.12, 28.45], [-1.08, -3.8, 28.38], [1.92, -3.83, 28.42], [0.42, -4.74, 27.64], [-2.67, -4.7, 28.05], [-4.22, -2.03, 27.81], [-1.14, -2.01, 27.72], [-4.03, -2.11, 25.85]], "largest_force_eV_per_A": 0.037}, "notes_on_the_results": {"warnings": ["LiO's bare levels, and so the dipole, are those of its partly filled plane, and may be far from a real surface's. So may the line-up, where the crystals hardly bond.", "The slab of BP carries a field, by which its levels are put 0.31 eV higher at the interface than in its middle. The values are less sure for that.", "Alone, the slab of BP has states deep in its gap, as a face that isn't fully reconstructed does. Its bare levels, the dipole and the work may therefore be far from a real surface's, and so may the line-up where the crystals hardly bond.", "The joined cell has rearranged, moving an atom of O in LiO by 1.3 Å, and another search could end elsewhere.", "The crystals have begun to react or mix, and the values include that. These atoms have lost at least half of their shortest bonds to their own crystal, and are bonded to the other: 1 O of LiO (from O to B).", "Alone, the slab of BP has rearranged, moving an atom of B by 2.1 Å. Its bare levels are that slab's, and the work is measured against it."]}, "run_times": ["structure search with the learned potential PET-MAD and D3 (152 atoms): 492 s on 16 vCPUs (AMD EPYC).", "r²SCAN+rVV10 potentials and edges of a bulk crystal in our DFT code, 2 runs (2 to 8 atoms): 4 to 6 s each on 16 vCPUs (AMD EPYC, Intel Xeon).", "HSE06 band edges of a bulk crystal in our DFT code, 2 runs (2 to 8 atoms): 3 to 7 s each on 16 vCPUs (AMD EPYC, Intel Xeon).", "r²SCAN+rVV10 relaxation of a slab in our DFT code, 3 runs (72 to 152 atoms): 44 to 458 s each on 16 vCPUs (AMD EPYC, Intel Xeon).", "r²SCAN+rVV10 single point of a slab in our DFT code, 3 runs (72 to 152 atoms): 17 to 204 s each on 16 vCPUs (AMD EPYC, Intel Xeon)."]}